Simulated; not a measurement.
{"material": "Pa-3 MgSe₂(100) on P-4m2 InGaSb₂(001) [zincblende (100)]", "family": "junctions of semiconductors and insulators", "design": {"substrate": "InGaSb2", "film": "MgSe2", "fit": 1}, "method": "One abrupt interface between two stoichiometric slabs in vacuum, at 0 K, with the film strained to the substrate. Indices are on the axes of each space group's standard setting. Each crystal was relaxed beforehand in r²SCAN+rVV10 in VASP. The learned potential PET-MAD ranked its faces and endings, and with D3 chose the arrangement, and but for magnetic metals and some other magnets set the film's thinning and inner displacements and each slab's far face, which DFT holds as they are. r²SCAN+rVV10 in our DFT code (PAW, 480 eV, dipole correction) relaxed up to 6 Å on each side of the interface, and the same atoms of each slab alone, for up to three pairs of endings. The values are those of the pair with the highest work of separation less the cost of its two cuts, which is the potential's less what the bare slabs gain in DFT. Band edges are those of the unstrained bulk crystals in HSE06, plus any spin–orbit shift from r²SCAN in VASP, lined up by the atoms' potentials in each slab's middle, and followed to the interface along any field there.", "check_against_measurements": {"summary": "The valence offsets were compared with published measurements on 103 pairs, whatever face was measured, and the conduction offsets on 40, many of them derived from measured gaps. They were 0.91 and 0.93 eV off (root mean square). Half of the valence offsets were within 0.38 eV, but 19 missed by over 1 eV, and the worst by 3.9 eV. Sorted afterwards, those with a face that is said to be made neutral by a partly filled plane, or with a warning of a field, did no better than predicting no change, and those with a gap of over 6 eV were about 1.2 eV off. The work and the dipole are unchecked. About a fifth of the library was added after this comparison: most of its magnets, ordered alloys and semimetals, every crystal of over 24 atoms, and those with Pr, Nd or a noble gas.", "properties": {"valence offset": {"bar": "missed, with a mean error in a change of 0.92 eV, against a bar of 0.35 and 1.76 for predicting no change", "least_change_taken_as_resolved": "0.95 eV"}, "conduction offset": {"bar": "missed, with a mean error in a change of 0.70 eV, against a bar of 0.35 and 1.42 for predicting no change", "least_change_taken_as_resolved": "0.95 eV"}}}, "warnings": ["Under this face, InGaSb₂'s ordered cell has planes with unlike shares of In and Ga, where a random alloy's are alike. So its bare levels and the values belong to this ordering and ending, and needn't be the alloy's.", "InGaSb₂ is a small ordered cell, which stands for a crystal whose mixed atoms are usually disordered. Its gap and band edges may differ from a random one's by a few tenths of an eV.", "Nothing tests how far the two crystals would react in time, or whether this interface could be grown. Other faces, endings or oxygen contents can give very different values."], "caution": "Some of these results are doubtful; see the notes after them.", "substrate": {"formula": "InGaSb2", "space_group": "P-4m2", "lattice_lengths_A": [4.445, 4.445, 6.388], "face": "(001)", "cells_in_the_ending": 2, "outer_planes_before_relaxing": "Ga, Sb₂ at 1.5 Å", "on_the_relaxed_bare_face": "each element's outermost atom lies at a depth of 0.0 Å for Sb, 0.0 Å for Ga and 1.8 Å for In", "hse06_gap_eV": 0.11, "r2scan_rvv10_gap_without_spin_orbit_coupling_eV": 0.06, "spin_orbit_coupling_included": true, "bare_ionisation_energy_eV": 4.36, "bare_electron_affinity_eV": 4.25}, "film": {"formula": "MgSe2", "space_group": "Pa-3", "lattice_lengths_A": [6.441, 6.441, 6.441], "face": "(100)", "cells_in_the_ending": 1, "outer_planes_before_relaxing": "Se₂, Mg₂ at 0.7 Å, Se₂ at 1.4 Å", "on_the_relaxed_bare_face": "each element's outermost atom lies at a depth of 0.0 Å for Se and 1.0 Å for Mg", "note": "The lattice lengths are the unstrained crystal's, and the bare levels the strained film's.", "hse06_gap_eV": 2.67, "r2scan_rvv10_gap_without_spin_orbit_coupling_eV": 2.09, "spin_orbit_coupling_included": true, "bare_ionisation_energy_eV": 5.93, "bare_electron_affinity_eV": 3.26}, "fit": "1 cell of MgSe₂(100) on 2 of InGaSb₂(001), with [001] along [110], in 39.5 Å² and 68 atoms; the film is strained by −2.4% and −2.4% in the plane and +1.8% along its normal", "values": {"valence_offset_eV": -1.44, "conduction_offset_eV": 1.11, "work_of_separation_J_per_m2": 0.64, "shortest_distance_across_A": 2.58, "interface_dipole_eV": 0.12, "alignment": "straddling (type I), with the lower conduction edge in InGaSb₂ and the higher valence edge in InGaSb₂"}, "standard_errors": {}, "definitions": {"valence_offset_eV": "The film's valence edge less the substrate's.", "conduction_offset_eV": "The film's conduction edge less the substrate's.", "work_of_separation_J_per_m2": "The energy to part the interface into two relaxed slabs, with the film still strained.", "shortest_distance_across_A": "The shortest distance between an atom of the substrate and one of the film.", "interface_dipole_eV": "How far joining raises the film's levels against the substrate's, from where a common vacuum level puts them."}, "search": ["the learned potential PET-MAD, with D3's dispersion, relaxed 32 placings of 2 pairs of endings, and has a work of separation of 0.65 J/m² for this one", "InGaSb₂(001) is made neutral by a partly filled outer plane, and ends, before relaxing and in 2 cells of its face, in Ga, Sb₂ at 1.5 Å", "MgSe₂ ends, before relaxing and in one cell of its face, in Se₂, Mg₂ at 0.7 Å, Se₂ at 1.4 Å", "InGaSb₂'s indices are on its ordered cell's axes, and its (001) is the (100) face of its parent zincblende"], "other_endings": ["in the same DFT with InGaSb₂ ending in In, Sb₂ at 1.7 Å, which ranks 0.03 J/m² behind: valence offset −1.53 eV, conduction offset +1.02 eV, dipole +0.29 eV and work of separation 0.66 J/m², with a bare ionisation energy of 4.11 eV for InGaSb₂ and Se–In nearest across (its joined cell's furthest atom, of In, moved 0.92 Å; less sure, for a rearranged bare slab)"], "bonding": "shortest distance across 2.58 Å (Se–Ga, the film's atom first); contacts within 1.17 times their covalent radii and 0.7 Å of both atoms' shortest: Se–Ga 2.5 per nm² at 2.58 Å, Mg–Sb 5.1 per nm² at 3.10–3.25 Å", "structure": {"cell_A": [[4.445, 4.445, 0.0], [-4.445, 4.445, 0.0], [0.0, 0.0, 56.0]], "symbols": "Ga Sb Sb In In Sb Sb Ga Ga Sb Sb In In Sb Sb Ga Ga Sb Sb In In Sb Sb Ga Ga Sb Sb In In Sb Sb Ga Se Se Mg Mg Se Se Se Se Mg Mg Se Se Se Se Mg Mg Se Se Se Se Mg Mg Se Se Se Se Mg Mg Se Se Se Se Mg Mg Se Se", "substrate_atoms": 32, "positions_from_the_learned_potential_A": [[2.22, 2.22, 6.56], [2.22, 4.73, 6.57], [-2.22, 4.17, 6.56], [0.0, 0.0, 8.35], [-0.0, 4.45, 8.35], [-0.0, 6.67, 10.08], [0.01, 2.23, 10.08], [2.22, 2.22, 11.55], [-2.22, 2.22, 11.55], [2.22, 4.44, 13.04], [-2.22, 4.44, 13.04], [0.0, 0.0, 14.75], [0.0, 4.44, 14.75], [0.0, 6.67, 16.45], [0.0, 2.22, 16.45], [2.22, 2.22, 17.94], [-2.22, 2.22, 17.94], [2.22, 4.44, 19.43], [-2.22, 4.44, 19.43], [0.0, 0.0, 21.13], [0.0, 4.44, 21.13], [0.0, 6.67, 22.84], [0.0, 2.22, 22.84], [2.22, 2.22, 24.33], [-2.22, 2.22, 24.33], [2.19, 4.46, 25.79], [-2.2, 4.43, 25.8], [-0.03, 0.05, 27.47], [0.01, 4.47, 27.57], [-0.27, 6.74, 29.24], [0.38, 2.19, 29.24], [-2.16, 2.45, 29.54], [0.53, 1.79, 49.44], [-0.4, 7.17, 49.44], [-2.78, 4.04, 48.47], [1.84, 3.86, 48.47], [-1.39, 1.76, 48.03], [-0.44, 5.25, 48.03], [1.74, 2.96, 46.01], [-3.68, 3.94, 46.02], [-0.47, 6.13, 45.4], [-0.52, 1.73, 45.4], [1.74, 4.89, 44.65], [-1.76, 3.94, 44.65], [0.47, 1.72, 42.79], [-0.48, 7.11, 42.79], [-2.71, 3.94, 42.08], [1.74, 3.94, 42.08], [-1.43, 1.72, 41.37], [-0.49, 5.22, 41.37], [1.74, 2.99, 39.51], [-3.65, 3.94, 39.51], [-0.48, 6.17, 38.8], [-0.48, 1.72, 38.8], [1.74, 4.89, 38.09], [-1.76, 3.94, 38.09], [0.47, 1.73, 36.26], [-0.48, 7.11, 36.25], [-2.71, 3.95, 35.56], [1.74, 3.94, 35.55], [-1.44, 1.72, 34.85], [-0.49, 5.21, 34.83], [1.79, 2.99, 32.99], [-3.68, 3.99, 32.98], [-0.44, 6.21, 32.29], [-0.49, 1.76, 32.35], [1.72, 4.9, 31.57], [-1.77, 3.97, 31.57]], "relaxed_positions_A": [[2.22, 2.22, 6.56], [2.22, 4.73, 6.57], [-2.22, 4.17, 6.56], [0.0, 0.0, 8.35], [0.0, 4.45, 8.35], [-0.0, 6.67, 10.08], [0.01, 2.23, 10.08], [2.22, 2.22, 11.55], [-2.22, 2.22, 11.55], [2.22, 4.44, 13.04], [-2.22, 4.44, 13.04], [0.0, 0.0, 14.75], [0.0, 4.44, 14.75], [0.0, 6.67, 16.45], [0.0, 2.22, 16.45], [2.22, 2.22, 17.94], [-2.22, 2.22, 17.94], [2.22, 4.44, 19.43], [-2.22, 4.44, 19.43], [0.0, 0.0, 21.13], [0.0, 4.44, 21.13], [0.0, 6.67, 22.84], [0.0, 2.22, 22.84], [2.22, 2.22, 24.33], [-2.22, 2.22, 24.33], [2.19, 4.46, 25.79], [-2.2, 4.43, 25.81], [-0.02, 0.06, 27.45], [0.01, 4.49, 27.56], [-0.27, 6.75, 29.25], [0.38, 2.2, 29.24], [-2.16, 2.46, 29.54], [0.53, 1.79, 49.49], [-0.41, 7.17, 49.49], [-2.79, 4.03, 48.52], [1.84, 3.86, 48.51], [-1.39, 1.75, 48.08], [-0.44, 5.25, 48.08], [1.74, 2.96, 46.06], [-3.69, 3.94, 46.06], [-0.48, 6.13, 45.44], [-0.53, 1.73, 45.45], [1.74, 4.89, 44.69], [-1.76, 3.94, 44.69], [0.46, 1.72, 42.84], [-0.49, 7.11, 42.84], [-2.71, 3.94, 42.12], [1.74, 3.94, 42.12], [-1.44, 1.72, 41.41], [-0.49, 5.21, 41.42], [1.73, 2.99, 39.56], [-3.66, 3.94, 39.56], [-0.49, 6.16, 38.85], [-0.49, 1.72, 38.85], [1.74, 4.89, 38.14], [-1.76, 3.94, 38.14], [0.46, 1.73, 36.29], [-0.48, 7.11, 36.28], [-2.72, 3.95, 35.57], [1.74, 3.93, 35.56], [-1.44, 1.72, 34.87], [-0.49, 5.21, 34.86], [1.77, 2.98, 33.01], [-3.69, 3.98, 32.99], [-0.44, 6.2, 32.3], [-0.5, 1.76, 32.34], [1.71, 4.89, 31.56], [-1.78, 3.98, 31.59]], "largest_force_eV_per_A": 0.027}, "notes_on_the_results": {"warnings": ["InGaSb₂'s bare levels, and so the dipole, are those of its partly filled plane, and may be far from a real surface's. So may the line-up, where the crystals hardly bond.", "r²SCAN inverts InGaSb₂'s bands, at least with spin–orbit coupling, so its shifts are those of its p and s levels at Γ, which were told apart once beforehand. Its edges are less sure for that.", "The joined cell has rearranged, moving an atom of Ga in InGaSb₂ by 1.2 Å, and another search could end elsewhere.", "Alone, the slab of InGaSb₂ has rearranged, moving an atom of Ga by 1.4 Å, much as in the joined cell. Its bare levels are that slab's, and the work is measured against it."]}, "run_times": ["structure search with the learned potential PET-MAD and D3 (68 atoms): 178 s on 16 vCPUs (AMD EPYC).", "r²SCAN+rVV10 potentials and edges of a bulk crystal in our DFT code, 2 runs (4 to 12 atoms): 4 to 12 s each on 16 vCPUs (AMD EPYC, Intel Xeon).", "HSE06 band edges of a bulk crystal in our DFT code, 2 runs (4 to 12 atoms): 6 to 14 s each on 16 vCPUs (AMD EPYC).", "r²SCAN+rVV10 relaxation of a slab in our DFT code, 5 runs (32 to 68 atoms): 42 to 428 s each on 16 vCPUs (Intel Xeon).", "r²SCAN+rVV10 single point of a slab in our DFT code, 5 runs (32 to 68 atoms): 27 to 99 s each on 16 vCPUs (Intel Xeon)."]}